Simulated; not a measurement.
{"material": "P6₃mc InN(10-10) on Fd-3m Si(110)", "family": "junctions of semiconductors and insulators", "design": {"substrate": "Si", "film": "InN", "fit": 1}, "method": "One abrupt interface between two stoichiometric slabs in vacuum, at 0 K, with the film strained to the substrate. Indices are on the axes of each space group's standard setting. Each crystal was relaxed beforehand in r²SCAN+rVV10 in VASP. The learned potential PET-MAD ranked its faces and endings, and with D3 chose the arrangement, and but for magnetic metals and some other magnets set the film's thinning and inner displacements and each slab's far face, which DFT holds as they are. r²SCAN+rVV10 in our DFT code (PAW, 480 eV, dipole correction) relaxed up to 6 Å on each side of the interface, and the same atoms of each slab alone, for up to three pairs of endings. The values are those of the pair with the highest work of separation less the cost of its two cuts, which is the potential's less what the bare slabs gain in DFT. Band edges are those of the unstrained bulk crystals in HSE06, plus any spin–orbit shift from r²SCAN in VASP, lined up by the atoms' potentials in each slab's middle, and followed to the interface along any field there.", "check_against_measurements": {"summary": "The valence offsets were compared with published measurements on 103 pairs, whatever face was measured, and the conduction offsets on 40, many of them derived from measured gaps. They were 0.91 and 0.93 eV off (root mean square). Half of the valence offsets were within 0.38 eV, but 19 missed by over 1 eV, and the worst by 3.9 eV. Sorted afterwards, those with a face that is said to be made neutral by a partly filled plane, or with a warning of a field, did no better than predicting no change, and those with a gap of over 6 eV were about 1.2 eV off. The work and the dipole are unchecked. About a fifth of the library was added after this comparison: most of its magnets, ordered alloys and semimetals, every crystal of over 24 atoms, and those with Pr, Nd or a noble gas.", "properties": {"valence offset": {"bar": "missed, with a mean error in a change of 0.92 eV, against a bar of 0.35 and 1.76 for predicting no change", "least_change_taken_as_resolved": "0.95 eV"}, "conduction offset": {"bar": "missed, with a mean error in a change of 0.70 eV, against a bar of 0.35 and 1.42 for predicting no change", "least_change_taken_as_resolved": "0.95 eV"}}}, "known_limit": "Our DFT code often warns that a k-mesh, which is shifted off Γ, lacks the crystal's symmetry. For 107 bulk crystals with that warning, the HSE06 gaps were within 0.1 eV of VASP's. Its effect on the slabs is untested.", "warnings": ["Nothing tests how far the two crystals would react in time, or whether this interface could be grown. Other faces, endings or oxygen contents can give very different values."], "caution": "Some of these results are doubtful; see the notes after them.", "substrate": {"formula": "Si", "space_group": "Fd-3m", "lattice_lengths_A": [5.431, 5.431, 5.431], "face": "(110)", "cells_in_the_ending": 1, "outer_planes_before_relaxing": "Si₂, Si₂ at 1.9 Å", "hse06_gap_eV": 1.12, "r2scan_rvv10_gap_without_spin_orbit_coupling_eV": 0.72, "spin_orbit_coupling_included": false, "bare_ionisation_energy_eV": 5.52, "bare_electron_affinity_eV": 4.41}, "film": {"formula": "InN", "space_group": "P6_3mc", "lattice_lengths_A": [3.54, 3.54, 5.723], "face": "(10-10)", "cells_in_the_ending": 1, "outer_planes_before_relaxing": "InN, InN at 1.0 Å", "on_the_relaxed_bare_face": "each element's outermost atom lies at a depth of 0.0 Å for N and 0.2 Å for In", "note": "The lattice lengths are the unstrained crystal's, and the bare levels the strained film's.", "hse06_gap_eV": 0.68, "r2scan_rvv10_gap_without_spin_orbit_coupling_eV": 0.04, "spin_orbit_coupling_included": true, "bare_ionisation_energy_eV": 5.87, "bare_electron_affinity_eV": 5.18}, "fit": "5 cells of InN(10-10) on 5 of Si(110), with [1-21-3] along [1-1-2], in 104.3 Å² and 290 atoms; the film is strained by +4.4% and −1.4% in the plane and −1.3% along its normal", "values": {"valence_offset_eV": -1.1, "conduction_offset_eV": -1.53, "work_of_separation_J_per_m2": 2.47, "shortest_distance_across_A": 1.78, "interface_dipole_eV": -0.75, "alignment": "a broken gap (type III), with the lower conduction edge in InN and the higher valence edge in Si"}, "standard_errors": {"valence_offset_eV": 0.2, "conduction_offset_eV": 0.2, "interface_dipole_eV": 0.2}, "definitions": {"valence_offset_eV": "The film's valence edge less the substrate's.", "conduction_offset_eV": "The film's conduction edge less the substrate's.", "work_of_separation_J_per_m2": "The energy to part the interface into two relaxed slabs, with the film still strained.", "shortest_distance_across_A": "The shortest distance between an atom of the substrate and one of the film.", "interface_dipole_eV": "How far joining raises the film's levels against the substrate's, from where a common vacuum level puts them.", "standard_errors": "Rough allowances for tied endings, a field in a slab, charge in r²SCAN's bands or a semimetal's gap on the k-mesh. They aren't statistical, and leave out the method's own error."}, "search": ["the learned potential PET-MAD, with D3's dispersion, relaxed 32 placings, and has a work of separation of 2.47 J/m² for this one", "Si ends, before relaxing and in one cell of its face, in Si₂, Si₂ at 1.9 Å", "InN ends, before relaxing and in one cell of its face, in InN, InN at 1.0 Å", "the far face of Si, away from the interface, is capped with hydrogen, which the count of atoms includes"], "other_endings": [], "bonding": "shortest distance across 1.78 Å (N–Si, the film's atom first); contacts within 1.17 times their covalent radii and 0.7 Å of both atoms' shortest: N–Si 4.8 per nm² at 1.78–1.82 Å, In–Si 5.8 per nm² at 2.55–2.84 Å", "structure": {"cell_A": [[3.84, 5.431, 0.0], [-11.521, 10.862, 0.0], [0.0, 0.0, 60.48]], "symbols": "Si Si Si Si Si Si Si Si Si Si Si Si Si Si Si Si Si Si Si Si Si Si Si Si H H Si Si Si Si Si Si Si Si Si Si Si Si Si Si Si Si Si Si Si Si Si Si Si Si H H Si Si Si Si Si Si Si Si Si Si Si Si Si Si Si Si Si Si Si Si Si Si Si Si H H Si Si Si Si Si Si Si Si Si Si Si Si Si Si Si Si Si Si Si Si Si Si Si Si H H Si Si Si Si Si Si Si Si Si Si Si Si Si Si Si Si Si Si Si Si Si Si Si Si H H In N In N In N In N In N In N In N In N In N In N In N In N In N In N In N In N In N In N In N In N In N In N In N In N In N In N In N In N In N In N In N In N In N In N In N In N In N In N In N In N In N In N In N In N In N In N In N In N In N In N In N In N In N In N In N In N In N In N In N In N In N In N In N In N In N In N In N In N In N In N In N In N In N In N In N In N In N In N In N In N", "substrate_atoms": 130, "positions_from_the_learned_potential_A": [[-7.67, 12.22, 8.28], [-5.75, 10.88, 8.27], [-9.59, 9.51, 10.17], [-7.67, 13.59, 10.18], [-7.68, 12.22, 12.09], [-5.76, 10.87, 12.09], [-9.6, 9.5, 14.0], [-7.68, 13.58, 14.0], [-7.68, 12.22, 15.92], [-5.76, 10.86, 15.92], [-9.6, 9.5, 17.84], [-7.68, 13.58, 17.84], [-7.68, 12.22, 19.76], [-5.76, 10.86, 19.76], [-9.6, 9.5, 21.68], [-7.68, 13.58, 21.68], [-7.68, 12.22, 23.6], [-5.76, 10.86, 23.6], [-9.58, 9.51, 25.58], [-7.68, 13.61, 25.48], [-7.72, 12.27, 27.38], [-5.88, 10.85, 27.29], [-9.51, 9.4, 29.52], [-7.74, 13.86, 29.08], [-7.67, 13.09, 7.06], [-5.75, 10.01, 7.06], [-3.83, 6.79, 8.28], [-1.91, 5.45, 8.27], [-1.91, 9.51, 10.17], [-3.83, 8.15, 10.18], [-3.84, 6.79, 12.09], [-1.92, 5.44, 12.09], [-1.92, 9.5, 14.0], [-3.84, 8.15, 14.0], [-3.84, 6.79, 15.92], [-1.92, 5.43, 15.92], [-1.92, 9.5, 17.84], [-3.84, 8.15, 17.84], [-3.84, 6.79, 19.76], [-1.92, 5.43, 19.76], [-1.92, 9.5, 21.68], [-3.84, 8.15, 21.68], [-3.84, 6.79, 23.6], [-1.92, 5.43, 23.6], [-1.97, 9.48, 25.56], [-3.88, 8.08, 25.53], [-3.95, 6.64, 27.41], [-1.85, 5.54, 27.52], [-2.02, 8.97, 29.53], [-4.15, 8.09, 29.18], [-3.83, 7.65, 7.06], [-1.91, 4.58, 7.06], [-3.83, 12.22, 8.28], [-5.75, 5.45, 8.27], [-5.75, 9.51, 10.17], [-7.67, 8.15, 10.18], [-3.84, 12.22, 12.09], [-5.76, 5.44, 12.09], [-5.76, 9.5, 14.0], [-7.68, 8.15, 14.0], [-3.84, 12.22, 15.92], [-5.76, 5.43, 15.92], [-5.76, 9.5, 17.84], [-7.68, 8.15, 17.84], [-3.84, 12.22, 19.76], [-5.76, 5.43, 19.76], [-5.76, 9.5, 21.68], [-7.68, 8.15, 21.68], [-3.84, 12.22, 23.6], [-5.76, 5.43, 23.6], [-5.8, 9.44, 25.46], [-7.7, 8.07, 25.58], [-3.87, 12.02, 27.47], [-1.96, 10.63, 27.63], [-6.06, 9.46, 29.1], [-7.77, 7.79, 29.46], [-7.67, 7.65, 7.06], [-1.91, 10.01, 7.06], [0.01, 1.35, 8.28], [-9.59, 10.88, 8.27], [1.93, 4.08, 10.17], [0.01, 2.72, 10.18], [0.0, 1.36, 12.09], [-9.6, 10.87, 12.09], [1.92, 4.07, 14.0], [-0.0, 2.72, 14.0], [-0.0, 1.36, 15.92], [-9.6, 10.86, 15.92], [1.92, 4.07, 17.84], [0.0, 2.72, 17.84], [-0.0, 1.36, 19.76], [-9.6, 10.86, 19.76], [1.92, 4.07, 21.68], [0.0, 2.72, 21.68], [0.0, 1.36, 23.6], [-9.6, 10.86, 23.6], [1.94, 4.09, 25.46], [0.03, 2.72, 25.57], [0.07, 1.39, 27.55], [-9.55, 10.83, 27.57], [1.89, 4.34, 29.06], [0.19, 2.79, 29.5], [0.01, 2.22, 7.06], [-9.59, 10.01, 7.06], [0.01, 6.79, 8.28], [1.93, 5.45, 8.27], [-1.91, 4.08, 10.17], [0.01, 8.15, 10.18], [0.0, 6.79, 12.09], [1.92, 5.44, 12.09], [-1.92, 4.07, 14.0], [-0.0, 8.15, 14.0], [-0.0, 6.79, 15.92], [1.92, 5.43, 15.92], [-1.92, 4.07, 17.84], [-0.0, 8.15, 17.84], [-0.0, 6.79, 19.76], [1.92, 5.43, 19.76], [-1.92, 4.07, 21.68], [0.0, 8.15, 21.68], [0.0, 6.79, 23.6], [1.92, 5.43, 23.6], [-1.87, 4.13, 25.58], [0.0, 8.26, 25.43], [0.05, 6.95, 27.31], [1.94, 5.62, 27.2], [-1.61, 4.36, 29.57], [0.24, 8.15, 29.28], [0.01, 7.65, 7.06], [1.93, 4.58, 7.06], [-1.55, 5.21, 53.17], [1.94, 6.65, 53.42], [2.08, 4.73, 52.56], [0.04, 3.96, 52.49], [-2.18, 6.9, 50.39], [-2.67, 2.85, 50.44], [1.3, 6.36, 49.47], [-0.74, 5.58, 49.47], [-1.4, 5.27, 47.43], [1.93, 6.66, 47.42], [2.05, 4.73, 46.43], [0.01, 3.94, 46.44], [-2.17, 6.9, 44.4], [-2.67, 2.86, 44.39], [1.28, 6.36, 43.4], [-0.75, 5.57, 43.41], [-1.4, 5.27, 41.37], [1.93, 6.66, 41.36], [2.05, 4.73, 40.38], [0.01, 3.94, 40.39], [-2.17, 6.9, 38.34], [-2.67, 2.86, 38.33], [1.28, 6.36, 37.35], [-0.75, 5.57, 37.36], [-1.43, 5.27, 35.33], [1.96, 6.61, 35.33], [2.04, 4.71, 34.34], [-0.01, 3.92, 34.35], [-2.1, 6.98, 32.2], [-2.71, 2.58, 32.39], [1.15, 6.19, 30.99], [-1.21, 5.23, 31.09], [-3.08, 8.47, 53.17], [-3.43, 4.48, 53.42], [0.54, 7.99, 52.56], [-1.5, 7.22, 52.49], [-3.72, 10.15, 50.39], [-4.21, 6.11, 50.44], [-4.07, 4.19, 49.47], [-2.28, 8.84, 49.47], [-2.94, 8.53, 47.43], [-3.44, 4.48, 47.42], [0.52, 7.99, 46.43], [-1.52, 7.2, 46.44], [-3.71, 10.16, 44.4], [-4.21, 6.11, 44.39], [-4.09, 4.19, 43.4], [-2.29, 8.83, 43.41], [-2.94, 8.53, 41.37], [-3.44, 4.48, 41.36], [0.52, 7.99, 40.38], [-1.52, 7.2, 40.39], [-3.71, 10.16, 38.34], [-4.21, 6.11, 38.33], [-4.09, 4.19, 37.35], [-2.29, 8.83, 37.36], [-2.92, 8.58, 35.3], [-3.44, 4.45, 35.3], [0.51, 7.9, 34.43], [-1.54, 7.19, 34.27], [-3.67, 10.37, 32.19], [-4.09, 6.16, 32.42], [-3.84, 4.23, 31.63], [-2.09, 9.13, 31.3], [-4.62, 11.73, 53.17], [-4.97, 7.74, 53.42], [-4.83, 5.82, 52.56], [-3.03, 10.48, 52.49], [-5.26, 13.41, 50.39], [-5.75, 9.37, 50.44], [-5.61, 7.45, 49.47], [-3.82, 12.09, 49.47], [-4.48, 11.79, 47.43], [-4.98, 7.74, 47.42], [-4.86, 5.82, 46.43], [-3.06, 10.46, 46.44], [-5.24, 13.42, 44.4], [-5.75, 9.37, 44.39], [-5.63, 7.45, 43.4], [-3.83, 12.09, 43.41], [-4.48, 11.79, 41.37], [-4.98, 7.74, 41.36], [-4.86, 5.82, 40.38], [-3.06, 10.46, 40.39], [-5.24, 13.42, 38.34], [-5.75, 9.37, 38.33], [-5.63, 7.45, 37.35], [-3.83, 12.09, 37.36], [-4.46, 11.83, 35.32], [-4.94, 7.78, 35.33], [-4.83, 5.85, 34.42], [-3.03, 10.53, 34.26], [-5.24, 13.5, 32.31], [-5.62, 9.46, 32.39], [-5.39, 7.53, 31.39], [-3.72, 12.43, 31.06], [-10.0, 9.55, 53.17], [-6.51, 11.0, 53.42], [-6.37, 9.07, 52.56], [-8.41, 8.31, 52.49], [-10.63, 11.24, 50.39], [-7.28, 12.63, 50.44], [-7.15, 10.71, 49.47], [-9.19, 9.92, 49.47], [-9.85, 9.62, 47.43], [-6.51, 11.0, 47.42], [-6.4, 9.08, 46.43], [-8.43, 8.29, 46.44], [-10.62, 11.25, 44.4], [-7.28, 12.63, 44.39], [-7.16, 10.71, 43.4], [-9.2, 9.92, 43.41], [-9.85, 9.62, 41.37], [-6.51, 11.0, 41.36], [-6.4, 9.08, 40.38], [-8.43, 8.29, 40.39], [-10.62, 11.25, 38.34], [-7.28, 12.63, 38.33], [-7.16, 10.71, 37.35], [-9.2, 9.92, 37.36], [-9.87, 9.63, 35.32], [-6.49, 11.02, 35.33], [-6.35, 9.12, 34.37], [-8.4, 8.33, 34.31], [-10.77, 11.18, 32.18], [-7.21, 12.55, 32.35], [-7.0, 10.73, 31.2], [-9.23, 9.98, 31.16], [-0.01, 1.95, 53.17], [-8.04, 14.25, 53.42], [-7.9, 12.33, 52.56], [-9.94, 11.57, 52.49], [-0.65, 3.64, 50.39], [2.7, 5.02, 50.44], [-8.68, 13.97, 49.47], [0.79, 2.32, 49.47], [0.13, 2.02, 47.43], [-8.05, 14.26, 47.42], [-7.93, 12.33, 46.43], [-9.97, 11.55, 46.44], [-0.64, 3.65, 44.4], [2.7, 5.03, 44.39], [-8.7, 13.96, 43.4], [0.78, 2.31, 43.41], [0.13, 2.02, 41.37], [-8.05, 14.26, 41.36], [-7.93, 12.33, 40.38], [-9.97, 11.55, 40.39], [-0.64, 3.65, 38.34], [2.7, 5.03, 38.33], [-8.7, 13.96, 37.35], [0.78, 2.31, 37.36], [0.15, 1.98, 35.34], [-8.06, 14.23, 35.29], [-7.95, 12.28, 34.36], [-10.01, 11.52, 34.21], [-0.73, 3.48, 32.41], [2.58, 4.94, 32.28], [-8.74, 13.8, 31.44], [0.62, 2.27, 31.15]], "relaxed_positions_A": [[-7.67, 12.22, 8.28], [-5.75, 10.88, 8.27], [-9.59, 9.51, 10.17], [-7.67, 13.59, 10.18], [-7.68, 12.22, 12.09], [-5.76, 10.87, 12.09], [-9.6, 9.5, 14.0], [-7.68, 13.58, 14.0], [-7.68, 12.22, 15.92], [-5.76, 10.86, 15.92], [-9.6, 9.5, 17.84], [-7.68, 13.58, 17.84], [-7.68, 12.22, 19.76], [-5.76, 10.86, 19.76], [-9.6, 9.5, 21.68], [-7.68, 13.58, 21.68], [-7.68, 12.22, 23.6], [-5.76, 10.86, 23.6], [-9.58, 9.51, 25.59], [-7.68, 13.62, 25.48], [-7.72, 12.29, 27.38], [-5.88, 10.87, 27.29], [-9.5, 9.4, 29.53], [-7.74, 13.86, 29.11], [-7.67, 13.09, 7.06], [-5.75, 10.01, 7.06], [-3.83, 6.79, 8.28], [-1.91, 5.45, 8.27], [-1.91, 9.51, 10.17], [-3.83, 8.15, 10.18], [-3.84, 6.79, 12.09], [-1.92, 5.44, 12.09], [-1.92, 9.5, 14.0], [-3.84, 8.15, 14.0], [-3.84, 6.79, 15.92], [-1.92, 5.43, 15.92], [-1.92, 9.5, 17.84], [-3.84, 8.15, 17.84], [-3.84, 6.79, 19.76], [-1.92, 5.43, 19.76], [-1.92, 9.5, 21.68], [-3.84, 8.15, 21.68], [-3.84, 6.79, 23.6], [-1.92, 5.43, 23.6], [-1.98, 9.48, 25.56], [-3.88, 8.08, 25.53], [-3.96, 6.66, 27.42], [-1.87, 5.54, 27.53], [-2.01, 9.0, 29.56], [-4.14, 8.11, 29.2], [-3.83, 7.65, 7.06], [-1.91, 4.58, 7.06], [-3.83, 12.22, 8.28], [-5.75, 5.45, 8.27], [-5.75, 9.51, 10.17], [-7.67, 8.15, 10.18], [-3.84, 12.22, 12.09], [-5.76, 5.44, 12.09], [-5.76, 9.5, 14.0], [-7.68, 8.15, 14.0], [-3.84, 12.22, 15.92], [-5.76, 5.43, 15.92], [-5.76, 9.5, 17.84], [-7.68, 8.15, 17.84], [-3.84, 12.22, 19.76], [-5.76, 5.43, 19.76], [-5.76, 9.5, 21.68], [-7.68, 8.15, 21.68], [-3.84, 12.22, 23.6], [-5.76, 5.43, 23.6], [-5.8, 9.44, 25.46], [-7.7, 8.07, 25.58], [-3.85, 12.02, 27.48], [-1.95, 10.62, 27.65], [-6.05, 9.49, 29.11], [-7.76, 7.79, 29.46], [-7.67, 7.65, 7.06], [-1.91, 10.01, 7.06], [0.01, 1.35, 8.28], [-9.59, 10.88, 8.27], [1.93, 4.08, 10.17], [0.01, 2.72, 10.18], [0.0, 1.36, 12.09], [-9.6, 10.87, 12.09], [1.92, 4.07, 14.0], [0.0, 2.72, 14.0], [0.0, 1.36, 15.92], [-9.6, 10.86, 15.92], [1.92, 4.07, 17.84], [0.0, 2.72, 17.84], [0.0, 1.36, 19.76], [-9.6, 10.86, 19.76], [1.92, 4.07, 21.68], [0.0, 2.72, 21.68], [0.0, 1.36, 23.6], [-9.6, 10.86, 23.6], [1.93, 4.09, 25.46], [0.03, 2.72, 25.58], [0.07, 1.39, 27.56], [-9.55, 10.84, 27.59], [1.88, 4.35, 29.04], [0.19, 2.78, 29.51], [0.01, 2.22, 7.06], [-9.59, 10.01, 7.06], [0.01, 6.79, 8.28], [1.93, 5.45, 8.27], [-1.91, 4.08, 10.17], [0.01, 8.15, 10.18], [0.0, 6.79, 12.09], [1.92, 5.44, 12.09], [-1.92, 4.07, 14.0], [0.0, 8.15, 14.0], [0.0, 6.79, 15.92], [1.92, 5.43, 15.92], [-1.92, 4.07, 17.84], [0.0, 8.15, 17.84], [0.0, 6.79, 19.76], [1.92, 5.43, 19.76], [-1.92, 4.07, 21.68], [0.0, 8.15, 21.68], [0.0, 6.79, 23.6], [1.92, 5.43, 23.6], [-1.88, 4.12, 25.58], [-0.01, 8.27, 25.42], [0.03, 6.95, 27.3], [1.92, 5.63, 27.19], [-1.63, 4.35, 29.58], [0.23, 8.14, 29.3], [0.01, 7.65, 7.06], [1.93, 4.58, 7.06], [-1.54, 5.2, 53.2], [1.95, 6.64, 53.45], [2.09, 4.72, 52.59], [0.05, 3.96, 52.52], [-2.17, 6.89, 50.42], [-2.66, 2.84, 50.47], [1.31, 6.36, 49.5], [-0.73, 5.57, 49.5], [-1.39, 5.27, 47.45], [1.94, 6.65, 47.44], [2.06, 4.72, 46.46], [0.02, 3.93, 46.47], [-2.16, 6.9, 44.43], [-2.66, 2.85, 44.42], [1.29, 6.35, 43.43], [-0.74, 5.56, 43.44], [-1.39, 5.27, 41.4], [1.94, 6.65, 41.39], [2.06, 4.72, 40.4], [0.02, 3.93, 40.41], [-2.16, 6.9, 38.37], [-2.66, 2.85, 38.36], [1.29, 6.35, 37.38], [-0.74, 5.56, 37.39], [-1.42, 5.27, 35.34], [1.98, 6.61, 35.37], [2.06, 4.71, 34.36], [0.01, 3.93, 34.37], [-2.09, 7.0, 32.19], [-2.66, 2.57, 32.41], [1.19, 6.18, 31.0], [-1.27, 5.23, 31.1], [-3.07, 8.46, 53.2], [-3.42, 4.47, 53.45], [0.55, 7.98, 52.59], [-1.48, 7.22, 52.52], [-3.71, 10.15, 50.42], [-4.2, 6.1, 50.47], [-4.06, 4.18, 49.5], [-2.27, 8.83, 49.5], [-2.93, 8.53, 47.45], [-3.43, 4.48, 47.44], [0.53, 7.98, 46.46], [-1.51, 7.19, 46.47], [-3.7, 10.16, 44.43], [-4.2, 6.11, 44.42], [-4.08, 4.18, 43.43], [-2.28, 8.82, 43.44], [-2.93, 8.53, 41.4], [-3.43, 4.48, 41.39], [0.53, 7.98, 40.4], [-1.51, 7.19, 40.41], [-3.7, 10.16, 38.37], [-4.2, 6.11, 38.36], [-4.08, 4.18, 37.38], [-2.28, 8.82, 37.39], [-2.91, 8.58, 35.3], [-3.43, 4.44, 35.33], [0.53, 7.89, 34.45], [-1.52, 7.19, 34.29], [-3.67, 10.38, 32.2], [-4.07, 6.17, 32.46], [-3.81, 4.23, 31.7], [-2.07, 9.15, 31.34], [-4.61, 11.72, 53.2], [-4.96, 7.73, 53.45], [-4.82, 5.81, 52.59], [-3.02, 10.47, 52.52], [-5.25, 13.41, 50.42], [-5.73, 9.36, 50.47], [-5.6, 7.44, 49.5], [-3.81, 12.09, 49.5], [-4.47, 11.78, 47.45], [-4.97, 7.74, 47.44], [-4.85, 5.81, 46.46], [-3.05, 10.45, 46.47], [-5.23, 13.41, 44.43], [-5.74, 9.36, 44.42], [-5.62, 7.44, 43.43], [-3.82, 12.08, 43.44], [-4.47, 11.78, 41.4], [-4.97, 7.74, 41.39], [-4.85, 5.81, 40.4], [-3.05, 10.45, 40.41], [-5.23, 13.41, 38.37], [-5.74, 9.36, 38.36], [-5.62, 7.44, 37.38], [-3.82, 12.08, 37.39], [-4.46, 11.82, 35.34], [-4.93, 7.78, 35.37], [-4.83, 5.85, 34.45], [-3.03, 10.54, 34.28], [-5.23, 13.51, 32.32], [-5.61, 9.43, 32.4], [-5.38, 7.5, 31.4], [-3.71, 12.43, 31.08], [-9.99, 9.55, 53.2], [-6.5, 10.99, 53.45], [-6.36, 9.07, 52.59], [-8.4, 8.3, 52.52], [-10.62, 11.23, 50.42], [-7.27, 12.62, 50.47], [-7.14, 10.7, 49.5], [-9.18, 9.91, 49.5], [-9.84, 9.61, 47.45], [-6.5, 10.99, 47.44], [-6.39, 9.07, 46.46], [-8.42, 8.28, 46.47], [-10.61, 11.24, 44.43], [-7.27, 12.62, 44.42], [-7.15, 10.7, 43.43], [-9.19, 9.91, 43.44], [-9.84, 9.61, 41.4], [-6.5, 10.99, 41.39], [-6.39, 9.07, 40.4], [-8.42, 8.28, 40.41], [-10.61, 11.24, 38.37], [-7.27, 12.62, 38.36], [-7.15, 10.7, 37.38], [-9.19, 9.91, 37.39], [-9.86, 9.62, 35.33], [-6.48, 11.01, 35.37], [-6.33, 9.11, 34.38], [-8.39, 8.33, 34.34], [-10.76, 11.18, 32.2], [-7.17, 12.53, 32.4], [-6.99, 10.73, 31.22], [-9.22, 9.99, 31.19], [-0.0, 1.94, 53.2], [-8.03, 14.25, 53.45], [-7.89, 12.33, 52.59], [-9.93, 11.56, 52.52], [-0.64, 3.63, 50.42], [2.71, 5.02, 50.47], [-8.67, 13.96, 49.5], [0.8, 2.31, 49.5], [0.14, 2.01, 47.45], [-8.04, 14.25, 47.44], [-7.92, 12.33, 46.46], [-9.96, 11.54, 46.47], [-0.63, 3.64, 44.43], [2.71, 5.02, 44.42], [-8.69, 13.96, 43.43], [0.79, 2.31, 43.44], [0.14, 2.01, 41.4], [-8.04, 14.25, 41.39], [-7.92, 12.33, 40.4], [-9.96, 11.54, 40.41], [-0.63, 3.64, 38.37], [2.71, 5.02, 38.36], [-8.69, 13.96, 37.38], [0.79, 2.31, 37.39], [0.16, 1.98, 35.35], [-8.04, 14.22, 35.33], [-7.93, 12.27, 34.39], [-10.0, 11.53, 34.23], [-0.7, 3.5, 32.41], [2.61, 4.91, 32.3], [-8.72, 13.77, 31.46], [0.63, 2.26, 31.17]], "largest_force_eV_per_A": 0.012}, "notes_on_the_results": {"warnings": ["Alone, the slab of Si has states deep in its gap, as a face that isn't fully reconstructed does. Its bare levels, the dipole and the work may therefore be far from a real surface's, and so may the line-up where the crystals hardly bond.", "The slab of InN carries a field, by which its levels are put 0.14 eV lower at the interface than in its middle. The values are less sure for that.", "r²SCAN all but closes InN's gap, so its edges are less sure.", "In r²SCAN's narrower gaps the two crystals' bands overlap, so charge that passes between them may make the offsets too small."]}, "run_times": ["structure search with the learned potential PET-MAD and D3 (290 atoms): 618 s on 16 vCPUs (AMD EPYC).", "r²SCAN+rVV10 potentials and edges of a bulk crystal in our DFT code, 2 runs (2 to 4 atoms): 4 to 5 s each on 16 vCPUs (AMD EPYC, Intel Xeon).", "HSE06 band edges of a bulk crystal in our DFT code, 2 runs (2 to 4 atoms): 6 s each on 16 vCPUs (AMD EPYC, Intel Xeon).", "r²SCAN+rVV10 relaxation of a slab in our DFT code (290 atoms): 535 s on 60 vCPUs (AMD EPYC).", "r²SCAN+rVV10 single point of a slab in our DFT code (290 atoms): 207 s on 60 vCPUs (AMD EPYC).", "r²SCAN+rVV10 relaxation of a slab in our DFT code, 2 runs (130 to 160 atoms): 126 to 210 s each on 16 vCPUs (AMD EPYC).", "r²SCAN+rVV10 single point of a slab in our DFT code, 2 runs (130 to 160 atoms): 69 to 139 s each on 16 vCPUs (AMD EPYC)."]}